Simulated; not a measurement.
{"material": "Pnma TcP₃(100) on P2/c ScTaO₄(010)", "family": "junctions of semiconductors and insulators", "design": {"substrate": "ScTaO4", "film": "TcP3", "fit": 1}, "method": "One abrupt interface between two stoichiometric slabs in vacuum, at 0 K, with the film strained to the substrate. Indices are on the axes of each space group's standard setting. Each crystal was relaxed beforehand in r²SCAN+rVV10 in VASP. The learned potential PET-MAD ranked its faces and endings, and with D3 chose the arrangement, and but for magnetic metals and some other magnets set the film's thinning and inner displacements and each slab's far face, which DFT holds as they are. r²SCAN+rVV10 in our DFT code (PAW, 480 eV, dipole correction) relaxed up to 6 Å on each side of the interface, and the same atoms of each slab alone, for up to three pairs of endings. The values are those of the pair with the highest work of separation less the cost of its two cuts, which is the potential's less what the bare slabs gain in DFT. Band edges are those of the unstrained bulk crystals in HSE06, plus any spin–orbit shift from r²SCAN in VASP, lined up by the atoms' potentials in each slab's middle, and followed to the interface along any field there.", "check_against_measurements": {"summary": "The valence offsets were compared with published measurements on 103 pairs, whatever face was measured, and the conduction offsets on 40, many of them derived from measured gaps. They were 0.91 and 0.93 eV off (root mean square). Half of the valence offsets were within 0.38 eV, but 19 missed by over 1 eV, and the worst by 3.9 eV. Sorted afterwards, those with a face that is said to be made neutral by a partly filled plane, or with a warning of a field, did no better than predicting no change, and those with a gap of over 6 eV were about 1.2 eV off. The work and the dipole are unchecked. About a fifth of the library was added after this comparison: most of its magnets, ordered alloys and semimetals, every crystal of over 24 atoms, and those with Pr, Nd or a noble gas.", "properties": {"valence offset": {"bar": "missed, with a mean error in a change of 0.92 eV, against a bar of 0.35 and 1.76 for predicting no change", "least_change_taken_as_resolved": "0.95 eV"}, "conduction offset": {"bar": "missed, with a mean error in a change of 0.70 eV, against a bar of 0.35 and 1.42 for predicting no change", "least_change_taken_as_resolved": "0.95 eV"}}}, "warnings": ["Nothing tests how far the two crystals would react in time, or whether this interface could be grown. Other faces, endings or oxygen contents can give very different values."], "substrate": {"formula": "ScTaO4", "space_group": "P2/c", "lattice_lengths_A": [4.803, 5.675, 5.108], "face": "(010)", "cells_in_the_ending": 1, "outer_planes_before_relaxing": "O₂, Sc at 0.4 Å, Ta at 1.2 Å, O₂ at 1.6 Å", "on_the_relaxed_bare_face": "each element's outermost atom lies at a depth of 0.0 Å for O, 0.6 Å for Sc and 1.1 Å for Ta", "hse06_gap_eV": 5.79, "r2scan_rvv10_gap_without_spin_orbit_coupling_eV": 4.66, "spin_orbit_coupling_included": true, "bare_ionisation_energy_eV": 8.11, "bare_electron_affinity_eV": 2.32}, "film": {"formula": "TcP3", "space_group": "Pnma", "lattice_lengths_A": [15.343, 3.106, 5.129], "face": "(100)", "cells_in_the_ending": 1, "outer_planes_before_relaxing": "P, Tc at 0.9 Å, P at 1.4 Å, P at 3.0 Å", "on_the_relaxed_bare_face": "each element's outermost atom lies at a depth of 0.0 Å for P and 1.0 Å for Tc", "note": "The lattice lengths are the unstrained crystal's, and the bare levels the strained film's.", "hse06_gap_eV": 0.95, "r2scan_rvv10_gap_without_spin_orbit_coupling_eV": 0.52, "spin_orbit_coupling_included": true, "bare_ionisation_energy_eV": 5.59, "bare_electron_affinity_eV": 4.64}, "fit": "3 cells of TcP₃(100) on 2 of ScTaO₄(010), with [001] along [001], in 49.1 Å² and 168 atoms; the film is strained by +3.5% and −0.8% in the plane and −0.1% along its normal", "values": {"valence_offset_eV": 2.76, "conduction_offset_eV": -2.08, "work_of_separation_J_per_m2": 0.82, "shortest_distance_across_A": 2.39, "interface_dipole_eV": 0.25, "alignment": "straddling (type I), with the lower conduction edge in TcP₃ and the higher valence edge in TcP₃"}, "standard_errors": {}, "definitions": {"valence_offset_eV": "The film's valence edge less the substrate's.", "conduction_offset_eV": "The film's conduction edge less the substrate's.", "work_of_separation_J_per_m2": "The energy to part the interface into two relaxed slabs, with the film still strained.", "shortest_distance_across_A": "The shortest distance between an atom of the substrate and one of the film.", "interface_dipole_eV": "How far joining raises the film's levels against the substrate's, from where a common vacuum level puts them."}, "search": ["the learned potential PET-MAD, with D3's dispersion, relaxed 32 placings, and has a work of separation of 0.88 J/m² for this one", "ScTaO₄ ends, before relaxing and in one cell of its face, in O₂, Sc at 0.4 Å, Ta at 1.2 Å, O₂ at 1.6 Å", "TcP₃ ends, before relaxing and in one cell of its face, in P, Tc at 0.9 Å, P at 1.4 Å, P at 3.0 Å"], "other_endings": [], "bonding": "shortest distance across 2.39 Å (Tc–O, the film's atom first); contacts within 1.17 times their covalent radii and 0.7 Å of both atoms' shortest: Tc–O 4.1 per nm² at 2.39–2.49 Å, P–Sc 6.1 per nm² at 2.55–2.93 Å", "structure": {"cell_A": [[0.13, 5.107, 0.0], [-9.607, 0.0, 0.0], [0.0, 0.0, 57.6]], "symbols": "O O Sc Ta O O O O Ta Sc O O O O Sc Ta O O O O Ta Sc O O O O Sc Ta O O O O Ta Sc O O O O Sc Ta O O O O Ta Sc O O O O Sc Ta O O O O Ta Sc O O O O Sc Ta O O O O Ta Sc O O O O Sc Ta O O O O Ta Sc O O O O Sc Ta O O O O Ta Sc O O P Tc P P P P Tc P P Tc P P P P Tc P P Tc P P P P Tc P P Tc P P P P Tc P P Tc P P P P Tc P P Tc P P P P Tc P P Tc P P P P Tc P P Tc P P P P Tc P P Tc P P P P Tc P", "substrate_atoms": 96, "positions_from_the_learned_potential_A": [[-3.51, 2.29, 6.53], [-1.24, 0.28, 6.53], [0.09, 3.84, 7.14], [-2.38, 1.28, 7.62], [-3.36, 4.84, 8.16], [-1.26, 2.83, 8.15], [-1.33, 0.29, 9.3], [-3.41, 2.27, 9.3], [-2.3, 3.83, 9.76], [-9.57, 1.28, 10.52], [-1.06, 3.02, 10.92], [-3.55, 4.64, 10.92], [-3.62, 2.07, 12.2], [-1.12, 0.48, 12.2], [0.1, 3.83, 12.55], [-2.37, 1.28, 13.38], [-3.33, 4.78, 13.78], [-1.28, 2.88, 13.78], [-1.35, 0.33, 14.98], [-3.39, 2.23, 14.98], [-2.3, 3.83, 15.39], [0.03, 1.28, 16.22], [-1.06, 3.04, 16.57], [-3.55, 4.62, 16.57], [-3.62, 2.07, 17.87], [-1.12, 0.48, 17.87], [0.1, 3.83, 18.23], [-2.37, 1.28, 19.05], [-3.33, 4.78, 19.46], [-1.28, 2.88, 19.46], [-1.35, 0.33, 20.66], [-3.39, 2.23, 20.66], [-2.3, 3.83, 21.07], [0.03, 1.28, 21.89], [-1.06, 3.04, 22.25], [-3.55, 4.62, 22.25], [-3.61, 2.08, 23.53], [-1.11, 0.48, 23.53], [0.09, 3.83, 23.92], [-2.38, 1.25, 24.69], [-3.31, 4.76, 25.06], [-1.23, 2.8, 25.2], [-1.36, 0.26, 26.29], [-3.43, 2.21, 26.31], [-2.33, 3.79, 26.78], [-9.57, 1.22, 27.3], [-1.25, 2.96, 28.07], [-3.56, 4.74, 27.77], [-8.31, 2.29, 6.53], [-6.05, 0.28, 6.53], [-4.71, 3.84, 7.14], [-7.18, 1.28, 7.62], [-8.17, 4.84, 8.16], [-6.06, 2.83, 8.15], [-6.14, 0.29, 9.3], [-8.22, 2.27, 9.3], [-7.11, 3.83, 9.76], [-4.77, 1.28, 10.52], [-5.86, 3.02, 10.92], [-8.35, 4.64, 10.92], [-8.42, 2.07, 12.2], [-5.93, 0.48, 12.2], [-4.71, 3.83, 12.55], [-7.17, 1.28, 13.38], [-8.13, 4.78, 13.78], [-6.08, 2.88, 13.78], [-6.15, 0.33, 14.98], [-8.2, 2.23, 14.98], [-7.11, 3.83, 15.39], [-4.77, 1.28, 16.22], [-5.86, 3.04, 16.57], [-8.35, 4.62, 16.57], [-8.42, 2.07, 17.87], [-5.93, 0.48, 17.87], [-4.71, 3.83, 18.23], [-7.17, 1.28, 19.05], [-8.13, 4.78, 19.46], [-6.08, 2.88, 19.46], [-6.15, 0.33, 20.66], [-8.2, 2.23, 20.66], [-7.11, 3.83, 21.07], [-4.77, 1.28, 21.89], [-5.86, 3.04, 22.25], [-8.35, 4.62, 22.25], [-8.42, 2.09, 23.55], [-5.91, 0.48, 23.53], [-4.7, 3.83, 23.89], [-7.16, 1.28, 24.69], [-8.13, 4.81, 25.12], [-6.05, 2.87, 25.16], [-6.13, 0.33, 26.31], [-8.14, 2.22, 26.34], [-7.05, 3.84, 26.78], [-4.81, 1.32, 27.47], [-5.85, 3.11, 28.04], [-8.38, 4.6, 27.81], [-2.07, 1.04, 51.07], [-0.34, 4.61, 50.17], [-1.97, 2.85, 49.88], [-0.41, 0.49, 48.19], [-2.0, 1.98, 47.83], [-0.32, 4.66, 46.2], [-1.94, 3.0, 45.71], [-0.38, 1.32, 44.85], [-1.91, 3.88, 43.52], [-0.41, 0.44, 42.65], [-1.98, 2.11, 42.17], [-0.33, 4.49, 40.54], [-1.94, 3.0, 40.16], [-0.42, 0.28, 38.53], [-1.99, 1.94, 38.05], [-0.36, 3.61, 37.18], [-2.02, 1.06, 35.85], [-0.33, 4.5, 34.99], [-1.96, 2.84, 34.49], [-0.41, 0.42, 32.96], [-1.97, 1.92, 32.46], [-0.25, 4.52, 31.05], [-1.66, 2.84, 30.43], [-0.27, 1.14, 29.82], [-5.27, 1.04, 51.07], [-3.54, 4.61, 50.17], [-5.17, 2.85, 49.88], [-3.62, 0.49, 48.19], [-5.2, 1.98, 47.83], [-3.52, 4.66, 46.2], [-5.14, 3.0, 45.71], [-3.58, 1.32, 44.85], [-5.12, 3.88, 43.52], [-3.61, 0.44, 42.65], [-5.19, 2.11, 42.17], [-3.53, 4.49, 40.54], [-5.15, 3.0, 40.16], [-3.62, 0.28, 38.53], [-5.2, 1.94, 38.05], [-3.56, 3.61, 37.18], [-5.22, 1.06, 35.85], [-3.53, 4.5, 34.99], [-5.15, 2.83, 34.48], [-3.62, 0.36, 32.77], [-5.21, 1.9, 32.44], [-3.52, 4.45, 30.7], [-5.44, 2.82, 30.4], [-3.55, 1.47, 29.89], [-8.47, 1.04, 51.07], [-6.75, 4.61, 50.17], [-8.38, 2.85, 49.88], [-6.82, 0.49, 48.19], [-8.4, 1.98, 47.83], [-6.72, 4.66, 46.2], [-8.35, 3.0, 45.71], [-6.78, 1.32, 44.85], [-8.32, 3.88, 43.52], [-6.81, 0.44, 42.65], [-8.39, 2.11, 42.17], [-6.73, 4.49, 40.54], [-8.35, 3.0, 40.16], [-6.82, 0.28, 38.53], [-8.4, 1.94, 38.05], [-6.76, 3.61, 37.18], [-8.43, 1.06, 35.85], [-6.73, 4.5, 34.99], [-8.35, 2.84, 34.53], [-6.8, 0.41, 32.93], [-8.38, 1.88, 32.55], [-6.8, 4.55, 30.97], [-8.35, 2.82, 30.56], [-6.88, 1.15, 29.64]], "relaxed_positions_A": [[-3.51, 2.29, 6.53], [-1.24, 0.28, 6.53], [0.09, 3.84, 7.14], [-2.38, 1.28, 7.62], [-3.36, 4.84, 8.16], [-1.26, 2.83, 8.15], [-1.33, 0.29, 9.3], [-3.41, 2.27, 9.3], [-2.3, 3.83, 9.76], [-9.57, 1.28, 10.52], [-1.06, 3.02, 10.92], [-3.55, 4.64, 10.92], [-3.62, 2.07, 12.2], [-1.12, 0.48, 12.2], [0.1, 3.83, 12.55], [-2.37, 1.28, 13.38], [-3.33, 4.78, 13.78], [-1.28, 2.88, 13.78], [-1.35, 0.33, 14.98], [-3.39, 2.23, 14.98], [-2.3, 3.83, 15.39], [0.03, 1.28, 16.22], [-1.06, 3.04, 16.57], [-3.55, 4.62, 16.57], [-3.62, 2.07, 17.87], [-1.12, 0.48, 17.87], [0.1, 3.83, 18.23], [-2.37, 1.28, 19.05], [-3.33, 4.78, 19.46], [-1.28, 2.88, 19.46], [-1.35, 0.33, 20.66], [-3.39, 2.23, 20.66], [-2.3, 3.83, 21.07], [0.03, 1.28, 21.89], [-1.06, 3.04, 22.25], [-3.55, 4.62, 22.25], [-3.61, 2.08, 23.54], [-1.13, 0.48, 23.53], [0.08, 3.83, 23.92], [-2.39, 1.26, 24.71], [-3.32, 4.76, 25.08], [-1.23, 2.8, 25.22], [-1.36, 0.26, 26.28], [-3.44, 2.23, 26.34], [-2.36, 3.82, 26.81], [-9.62, 1.28, 27.27], [-1.23, 2.97, 28.03], [-3.53, 4.81, 27.84], [-8.31, 2.29, 6.53], [-6.05, 0.28, 6.53], [-4.71, 3.84, 7.14], [-7.18, 1.28, 7.62], [-8.17, 4.84, 8.16], [-6.06, 2.83, 8.15], [-6.14, 0.29, 9.3], [-8.22, 2.27, 9.3], [-7.11, 3.83, 9.76], [-4.77, 1.28, 10.52], [-5.86, 3.02, 10.92], [-8.35, 4.64, 10.92], [-8.42, 2.07, 12.2], [-5.93, 0.48, 12.2], [-4.71, 3.83, 12.55], [-7.17, 1.28, 13.38], [-8.13, 4.78, 13.78], [-6.08, 2.88, 13.78], [-6.15, 0.33, 14.98], [-8.2, 2.23, 14.98], [-7.11, 3.83, 15.39], [-4.77, 1.28, 16.22], [-5.86, 3.04, 16.57], [-8.35, 4.62, 16.57], [-8.42, 2.07, 17.87], [-5.93, 0.48, 17.87], [-4.71, 3.83, 18.23], [-7.17, 1.28, 19.05], [-8.13, 4.78, 19.46], [-6.08, 2.88, 19.46], [-6.15, 0.33, 20.66], [-8.2, 2.23, 20.66], [-7.11, 3.83, 21.07], [-4.77, 1.28, 21.89], [-5.86, 3.04, 22.25], [-8.35, 4.62, 22.25], [-8.42, 2.09, 23.54], [-5.91, 0.48, 23.52], [-4.71, 3.83, 23.9], [-7.16, 1.28, 24.69], [-8.12, 4.81, 25.09], [-6.04, 2.87, 25.15], [-6.12, 0.32, 26.29], [-8.13, 2.23, 26.34], [-7.07, 3.85, 26.78], [-4.86, 1.33, 27.47], [-5.88, 3.1, 28.05], [-8.4, 4.65, 27.75], [-2.04, 0.93, 51.12], [-0.31, 4.5, 50.22], [-1.94, 2.74, 49.93], [-0.38, 0.38, 48.24], [-1.96, 1.87, 47.88], [-0.28, 4.55, 46.25], [-1.91, 2.88, 45.76], [-0.35, 1.21, 44.9], [-1.88, 3.76, 43.57], [-0.37, 0.33, 42.7], [-1.95, 1.99, 42.22], [-0.29, 4.38, 40.59], [-1.91, 2.89, 40.21], [-0.38, 0.16, 38.58], [-1.96, 1.83, 38.1], [-0.32, 3.5, 37.23], [-1.99, 0.95, 35.9], [-0.3, 4.38, 35.04], [-1.92, 2.72, 34.55], [-0.36, 0.32, 33.0], [-1.93, 1.81, 32.52], [-0.17, 4.48, 31.06], [-1.61, 2.78, 30.49], [-0.25, 1.09, 29.8], [-5.24, 0.93, 51.12], [-3.51, 4.5, 50.22], [-5.14, 2.74, 49.93], [-3.58, 0.38, 48.24], [-5.17, 1.87, 47.88], [-3.49, 4.55, 46.25], [-5.11, 2.88, 45.76], [-3.55, 1.21, 44.9], [-5.08, 3.76, 43.57], [-3.58, 0.33, 42.7], [-5.15, 1.99, 42.22], [-3.5, 4.38, 40.59], [-5.11, 2.89, 40.21], [-3.59, 0.16, 38.58], [-5.16, 1.83, 38.1], [-3.53, 3.5, 37.23], [-5.19, 0.95, 35.9], [-3.5, 4.38, 35.04], [-5.11, 2.72, 34.52], [-3.57, 0.27, 32.83], [-5.17, 1.8, 32.48], [-3.48, 4.42, 30.74], [-5.43, 2.75, 30.38], [-3.5, 1.47, 30.0], [-8.44, 0.93, 51.12], [-6.71, 4.5, 50.22], [-8.34, 2.74, 49.93], [-6.79, 0.38, 48.24], [-8.37, 1.87, 47.88], [-6.69, 4.55, 46.25], [-8.31, 2.88, 45.76], [-6.75, 1.21, 44.9], [-8.29, 3.76, 43.57], [-6.78, 0.33, 42.7], [-8.36, 1.99, 42.22], [-6.7, 4.38, 40.59], [-8.32, 2.89, 40.21], [-6.79, 0.16, 38.58], [-8.37, 1.83, 38.1], [-6.73, 3.5, 37.23], [-8.39, 0.95, 35.9], [-6.7, 4.38, 35.04], [-8.31, 2.73, 34.58], [-6.77, 0.3, 32.97], [-8.34, 1.8, 32.6], [-6.77, 4.5, 31.0], [-8.3, 2.76, 30.59], [-6.83, 1.06, 29.62]], "largest_force_eV_per_A": 0.055}, "run_times": ["structure search with the learned potential PET-MAD and D3 (168 atoms): 279 s on 16 vCPUs (AMD EPYC).", "r²SCAN+rVV10 potentials and edges of a bulk crystal in our DFT code, 2 runs (12 to 16 atoms): 4 to 5 s each on 16 vCPUs (AMD EPYC).", "HSE06 band edges of a bulk crystal in our DFT code, 2 runs (12 to 16 atoms): 11 s each on 16 vCPUs (AMD EPYC).", "r²SCAN+rVV10 relaxation of a slab in our DFT code, 3 runs (72 to 168 atoms): 82 to 633 s each on 16 vCPUs (AMD EPYC).", "r²SCAN+rVV10 single point of a slab in our DFT code, 3 runs (72 to 168 atoms): 25 to 210 s each on 16 vCPUs (AMD EPYC, Intel Xeon)."]}